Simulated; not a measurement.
{"material": "Fm-3m ScSb(100) on R-3m BaNiF₆(11-20)", "family": "metals on semiconductors and insulators", "design": {"substrate": "BaNiF6", "film": "ScSb", "fit": 1}, "method": "Our DFT code. r²SCAN+rVV10 with PAW at 480 eV and a dipole correction, on two stoichiometric slabs that meet at one interface, in vacuum. A metal's slab is about 12 Å thick, and another's about 18 to 22 Å, or less in the densest crystals. The learned potential PET-MAD, with D3, thins the strained film, relaxes each slab's far face, and searches the placings of a few stored endings. It moves a magnetic metal, and some other magnets, only as a whole, and those thin as a usual metal does. For up to three pairs of endings, DFT then relaxes up to 6 Å on each side of the interface, with the rest of the film rigid, and the same atoms of each slab alone. The values are those of the pair with the highest work of separation less the cost of its two cuts, which is the potential's less what the bare slabs gain in DFT. Band edges are the unstrained bulk crystals' in HSE06, plus spin–orbit shifts from r²SCAN in VASP where an element is as heavy as Cu (in a magnet, only with Se, Br, Te or I). They are lined up by the atoms' potentials in each slab's middle, and followed to the interface along any field there. Where a metal's carriers enter r²SCAN's own bands, they are read just behind the relaxed atoms. The crystals were relaxed once beforehand in VASP's r²SCAN+rVV10, and PET-MAD ranked their faces.", "check_against_measurements": {"summary": "The barriers were compared with published measurements on 249 pairs, whatever face was measured and with a pair's two barriers related by its measured gap, and were 0.45 eV off for electrons and 0.53 for holes (root mean square), with the largest misses on wide gaps. Their differences between two substrates under one metal beat predicting none, though for electrons only narrowly without the gaps of over 5 eV, but those between two metals on one substrate didn't: they were 0.44 eV off against 0.38, though 70% of those measured at 0.2 eV or more had the right sign. The works were compared with those of 62 pairs, mostly from liquid drops on ceramics or glass and then raised by 28% (the median by which the solid metals' calculated surface energies exceed their liquids' measured surface tensions), and were 0.76 J/m² too high on average, most of all on nitrides, SiC and diamond, and their differences were worse than predicting none (1.04 against 0.54 J/m²). The dipole is unchecked. Where two metals' barriers were calculated to differ by 0.65 eV or more, the measured difference was typically a third of that, so a ranking of metals is the calculation's, and may not hold in real contacts. The 25 electron barriers that were calculated at 0.6 eV or less, with 1.5 eV or more for holes, were 0.5 eV too low on average. About a fifth of the library was added after this comparison: most of its magnets, ordered alloys and semimetals, every crystal of over 24 atoms, and those with Pr, Nd or a noble gas. Eleven electron barriers with those metals, seven of them Cr's, were then 0.77 eV off, or 0.43 without Cr on BN, which was 2.2 eV too low. Three more were stopped unfinished.", "properties": {"electron barrier": {"bar": "missed, with an error in a change of substrate of 0.63 eV, against a bar of 0.40 and 1.31 for predicting no change", "least_change_taken_as_resolved": "0.65 eV"}, "hole barrier": {"bar": "missed, with an error in a change of substrate of 0.80 eV, against a bar of 0.40 and 1.71 for predicting no change", "least_change_taken_as_resolved": "0.8 eV"}}, "failed": {"a barrier's change between two metals on one substrate": "an error of 0.44 eV, against a bar of 0.40 and 0.38 for predicting no change", "work of separation": "an error in a change of 1.04 J/m², against a bar of 0.45 and 0.54 for predicting no change"}}, "known_limit": "Against measurements of liquid metals on crystals with a gap, this method's works of separation did worse than predicting no change. They are those of ideal, clean faces, and can be many times the measured ones, above all on diamond, SiC and nitrides.", "no_result": "In the learned potential PET-MAD the two crystals' atoms mix at once, so the search found no abrupt interface.", "run_times": ["HSE06 band edges of a bulk crystal in our DFT code (8 atoms): 9 s on 16 vCPUs (AMD EPYC).", "r²SCAN+rVV10 potentials and edges of a bulk crystal in our DFT code (8 atoms): 6 s on 16 vCPUs (AMD EPYC)."]}